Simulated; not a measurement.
{"series": "Reactions with SiH3N(CH3)2 in the gas: exchange of ligands, by its Si–N(CH3)2, at a precursor's CH3", "what_changes": "the precursor, which may be a fragment of one or the product of its earlier exchanges, and may never have been made", "about": "These values are gathered from the members' own records, and the series may have further members that aren't given here. A pair of members is compared in the methods that have both. The methods disagree on it if two put it in opposite orders, each by more than any stated margin, and it's otherwise too close to tell if one is within that margin. Signs are counted likewise. A percentage is null where the mean size is within the margin. Agreement between methods doesn't show that they're right.", "quantities": [{"quantity": "the reaction's enthalpy at 298 K, in kJ/mol", "methods_and_checks": ["Single points in def2-TZVPD in PySCF, on ωB97X-D3(BJ) structures (or in a few cases ωB97X-V's) that the learned potential OrbMol-v2 proposed, with harmonic thermal terms. Each is one reaction of free molecules in the gas, which was listed by rule, and the pair may react faster in another way. Against measurements on small molecules, ωB97M-V missed three of our five marks. Its reaction enthalpies are off by 7 kJ/mol on average (8%) in 27 cases with no transition metal, which passed, and by 20 (24%) in 14 with one, which missed. Its 16 rates of abstraction are off threefold on average, which passed. Its 12 other rates are off twentyfold, and their changes between like cases by 106%, which missed. The worst are its only two of transition metals: Ti(NMe2)4 with NH3 is ten million times too slow, for no known reason, and Fe(CO)4 with H2, which changes spin, 20,000 times too fast. Its 20 activation energies are off by 7 kJ/mol (42%), which missed. In that order CCSD(T), which lacks that Ti case, is off by 6%, 16%, elevenfold, eightfold and 21%. Four more cases have no calculated rate. Nearly all the rates are of silanes and germanes, and none is of Mo, W, Ru, Rh or Ir, nor of an exchange between centres, a silylation, an addition to an oxo or a transfer of O."], "members": [{"member": "Al(CH3)2Cl + SiH3N(CH3)2 → Al(N(CH3)2)(CH3)Cl + SiH3CH3", "note": "Its own record has doubts.", "ωB97M-V": -42.2, "PW6B95-D3(BJ)": -43.8, "PBE0-D3(BJ)": -43.4, "r²SCAN-D4": -46.2}, {"member": "Al(CH3CH(CH3)O)(CH3)2 + SiH3N(CH3)2 → Al(CH3CH(CH3)O)(N(CH3)2)(CH3) + SiH3CH3", "ωB97M-V": -38.6, "PW6B95-D3(BJ)": -39.9, "PBE0-D3(BJ)": -39.9, "r²SCAN-D4": -42.5}, {"member": "AlH(CH3)2 + SiH3N(CH3)2 → AlH(N(CH3)2)(CH3) + SiH3CH3", "note": "Its own record has doubts.", "ωB97M-V": -49.5, "PW6B95-D3(BJ)": -51.1, "PBE0-D3(BJ)": -50.7, "r²SCAN-D4": -54.0}, {"member": "B(CH3)3 + SiH3N(CH3)2 → B(CH3)2(N(CH3)2) + SiH3CH3", "ωB97M-V": -79.6, "PW6B95-D3(BJ)": -82.9, "PBE0-D3(BJ)": -81.4, "r²SCAN-D4": -80.0}, {"member": "Ga(CH3)3 + SiH3N(CH3)2 → Ga(N(CH3)2)(CH3)2 + SiH3CH3", "ωB97M-V": -16.5, "PW6B95-D3(BJ)": -18.3, "PBE0-D3(BJ)": -19.0, "r²SCAN-D4": -23.1}, {"member": "In(CH3)3 + SiH3N(CH3)2 → In(N(CH3)2)(CH3)2 + SiH3CH3", "ωB97M-V": 6.1, "PW6B95-D3(BJ)": 4.2, "PBE0-D3(BJ)": 3.0, "r²SCAN-D4": -1.4}, {"member": "Nb(CH3)3Cl2 + SiH3N(CH3)2 → Nb(N(CH3)2)(CH3)2Cl2 + SiH3CH3", "ωB97M-V": -78.3, "PW6B95-D3(BJ)": -82.9, "PBE0-D3(BJ)": -86.6, "r²SCAN-D4": -88.0}, {"member": "Pt(CH3)2(CO)2 + SiH3N(CH3)2 → Pt(N(CH3)2)(CH3)(CO)2 + SiH3CH3", "note": "Its own record has doubts.", "ωB97M-V": 58.9, "PW6B95-D3(BJ)": 51.0, "PBE0-D3(BJ)": 49.7, "r²SCAN-D4": 41.2}, {"member": "Pt(CH3)2(cod) + SiH3N(CH3)2 → Pt(N(CH3)2)(CH3)(cod) + SiH3CH3 (cod is 1,5-cyclooctadiene, C8H12)", "ωB97M-V": 52.5, "PW6B95-D3(BJ)": 45.1, "PBE0-D3(BJ)": 44.7, "r²SCAN-D4": 40.2}, {"member": "Pt(CH3)3Cp + SiH3N(CH3)2 → Pt(N(CH3)2)(CH3)2Cp + SiH3CH3 (Cp is cyclopentadienyl, C5H5)", "ωB97M-V": 71.4, "PW6B95-D3(BJ)": 69.3, "PBE0-D3(BJ)": 69.1, "r²SCAN-D4": 62.2}, {"member": "Pt(MeCp)(CH3)3 + SiH3N(CH3)2 → Pt(N(CH3)2)(MeCp)(CH3)2 + SiH3CH3 (MeCp is methylcyclopentadienyl, C6H7)", "ωB97M-V": 71.3, "PW6B95-D3(BJ)": 69.4, "PBE0-D3(BJ)": 69.2, "r²SCAN-D4": 62.5}, {"member": "Ru(CH3)Cp(CO)2 + SiH3N(CH3)2 → Ru(N(CH3)2)Cp(CO)2 + SiH3CH3 (Cp is cyclopentadienyl, C5H5)", "ωB97M-V": 64.5, "PW6B95-D3(BJ)": 62.0, "PBE0-D3(BJ)": 62.1, "r²SCAN-D4": 52.2}, {"member": "Si(CH3)3(N(CH3)2) + SiH3N(CH3)2 → Si(CH3)2(N(CH3)2)2 + SiH3CH3", "ωB97M-V": -19.7, "PW6B95-D3(BJ)": -20.1, "PBE0-D3(BJ)": -19.7, "r²SCAN-D4": -19.9}, {"member": "Si(CH3)4 + SiH3N(CH3)2 → Si(CH3)3(N(CH3)2) + SiH3CH3", "ωB97M-V": -7.4, "PW6B95-D3(BJ)": -6.5, "PBE0-D3(BJ)": -6.5, "r²SCAN-D4": -7.1}, {"member": "SiCl(CH3)3 + SiH3N(CH3)2 → SiCl(CH3)2(N(CH3)2) + SiH3CH3", "ωB97M-V": -16.0, "PW6B95-D3(BJ)": -15.4, "PBE0-D3(BJ)": -15.1, "r²SCAN-D4": -15.8}, {"member": "SiH(CH3)3 + SiH3N(CH3)2 → SiH(CH3)2(N(CH3)2) + SiH3CH3", "ωB97M-V": -6.4, "PW6B95-D3(BJ)": -5.7, "PBE0-D3(BJ)": -6.0, "r²SCAN-D4": -6.2}, {"member": "Sn(CH3)4 + SiH3N(CH3)2 → Sn(N(CH3)2)(CH3)3 + SiH3CH3", "ωB97M-V": 30.6, "PW6B95-D3(BJ)": 31.2, "PBE0-D3(BJ)": 29.5, "r²SCAN-D4": 27.4}, {"member": "Ta(CH3)3Cl2 + SiH3N(CH3)2 → Ta(N(CH3)2)(CH3)2Cl2 + SiH3CH3", "ωB97M-V": -73.5, "PW6B95-D3(BJ)": -78.4, "PBE0-D3(BJ)": -81.1, "r²SCAN-D4": -81.8}, {"member": "Ti(CH3)2Cp2 + SiH3N(CH3)2 → Ti(N(CH3)2)(CH3)Cp2 + SiH3CH3 (Cp is cyclopentadienyl, C5H5)", "ωB97M-V": -22.3, "PW6B95-D3(BJ)": -33.8, "PBE0-D3(BJ)": -30.1, "r²SCAN-D4": -38.9}, {"member": "Ti(CH3)Cl3 + SiH3N(CH3)2 → Ti(N(CH3)2)Cl3 + SiH3CH3", "ωB97M-V": -72.1, "PW6B95-D3(BJ)": -79.2, "PBE0-D3(BJ)": -81.3, "r²SCAN-D4": -85.2}, {"member": "W(CH3)6 + SiH3N(CH3)2 → W(N(CH3)2)(CH3)5 + SiH3CH3", "ωB97M-V": -66.1, "PW6B95-D3(BJ)": -69.4, "PBE0-D3(BJ)": -71.2, "r²SCAN-D4": -77.0}, {"member": "Zn(CH3)2 + SiH3N(CH3)2 → Zn(N(CH3)2)(CH3) + SiH3CH3", "ωB97M-V": 23.8, "PW6B95-D3(BJ)": 22.1, "PBE0-D3(BJ)": 19.9, "r²SCAN-D4": 17.0}], "agreement": {"margin": 4.0, "all methods": {"on_each_member's_sign": {"agree": 21, "disagree": 0, "too_close_to_tell": 1}, "on_each_pair's_order": {"agree": 216, "disagree": 1, "too_close_to_tell": 14}}, "PW6B95-D3(BJ) against ωB97M-V": {"on_each_member's_sign": {"agree": 22, "disagree": 0}, "on_each_pair's_order": {"agree": 220, "disagree": 0, "too_close_to_tell": 11}, "mean_difference": -2.91, "mean_absolute_difference_as_percent_of_the_mean_size": 7.2, "mean_absolute_difference_in_changes_between_members_as_percent_of_their_mean_size": 5.8}, "PBE0-D3(BJ) against ωB97M-V": {"on_each_member's_sign": {"agree": 21, "disagree": 0, "too_close_to_tell": 1}, "on_each_pair's_order": {"agree": 220, "disagree": 0, "too_close_to_tell": 11}, "mean_difference": -3.44, "mean_absolute_difference_as_percent_of_the_mean_size": 8.3, "mean_absolute_difference_in_changes_between_members_as_percent_of_their_mean_size": 6.4}, "r²SCAN-D4 against ωB97M-V": {"on_each_member's_sign": {"agree": 21, "disagree": 0, "too_close_to_tell": 1}, "on_each_pair's_order": {"agree": 216, "disagree": 1, "too_close_to_tell": 14}, "mean_difference": -7.06, "mean_absolute_difference_as_percent_of_the_mean_size": 16.2, "mean_absolute_difference_in_changes_between_members_as_percent_of_their_mean_size": 10.6}}}, {"quantity": "the enthalpy of the fastest path's highest saddle over the free reactants at 298 K, in kJ/mol", "methods_and_checks": ["Single points in def2-TZVPD in PySCF, on ωB97X-D3(BJ) structures (or in a few cases ωB97X-V's) that the learned potential OrbMol-v2 proposed, with harmonic thermal terms. Each is one reaction of free molecules in the gas, which was listed by rule, and the pair may react faster in another way. Against measurements on small molecules, ωB97M-V missed three of our five marks. Its reaction enthalpies are off by 7 kJ/mol on average (8%) in 27 cases with no transition metal, which passed, and by 20 (24%) in 14 with one, which missed. Its 16 rates of abstraction are off threefold on average, which passed. Its 12 other rates are off twentyfold, and their changes between like cases by 106%, which missed. The worst are its only two of transition metals: Ti(NMe2)4 with NH3 is ten million times too slow, for no known reason, and Fe(CO)4 with H2, which changes spin, 20,000 times too fast. Its 20 activation energies are off by 7 kJ/mol (42%), which missed. In that order CCSD(T), which lacks that Ti case, is off by 6%, 16%, elevenfold, eightfold and 21%. Four more cases have no calculated rate. Nearly all the rates are of silanes and germanes, and none is of Mo, W, Ru, Rh or Ir, nor of an exchange between centres, a silylation, an addition to an oxo or a transfer of O."], "members": [{"member": "Al(CH3)2Cl + SiH3N(CH3)2 → Al(N(CH3)2)(CH3)Cl + SiH3CH3", "note": "Its own record has doubts.", "ωB97M-V": 2.5, "PW6B95-D3(BJ)": -1.2, "PBE0-D3(BJ)": -5.2, "r²SCAN-D4": -3.7}, {"member": "Al(CH3CH(CH3)O)(CH3)2 + SiH3N(CH3)2 → Al(CH3CH(CH3)O)(N(CH3)2)(CH3) + SiH3CH3", "ωB97M-V": 8.8, "PW6B95-D3(BJ)": 5.5, "PBE0-D3(BJ)": 1.9, "r²SCAN-D4": 2.7}, {"member": "AlH(CH3)2 + SiH3N(CH3)2 → AlH(N(CH3)2)(CH3) + SiH3CH3", "note": "Its own record has doubts.", "ωB97M-V": 4.7, "PW6B95-D3(BJ)": 1.1, "PBE0-D3(BJ)": -2.9, "r²SCAN-D4": -2.9}, {"member": "B(CH3)3 + SiH3N(CH3)2 → B(CH3)2(N(CH3)2) + SiH3CH3", "ωB97M-V": 80.9, "PW6B95-D3(BJ)": 80.5, "PBE0-D3(BJ)": 75.3, "r²SCAN-D4": 82.1}, {"member": "Ga(CH3)3 + SiH3N(CH3)2 → Ga(N(CH3)2)(CH3)2 + SiH3CH3", "ωB97M-V": 48.2, "PW6B95-D3(BJ)": 49.4, "PBE0-D3(BJ)": 43.6, "r²SCAN-D4": 41.2}, {"member": "In(CH3)3 + SiH3N(CH3)2 → In(N(CH3)2)(CH3)2 + SiH3CH3", "ωB97M-V": 57.4, "PW6B95-D3(BJ)": 59.0, "PBE0-D3(BJ)": 54.9, "r²SCAN-D4": 51.6}, {"member": "Nb(CH3)3Cl2 + SiH3N(CH3)2 → Nb(N(CH3)2)(CH3)2Cl2 + SiH3CH3", "ωB97M-V": 79.4, "PW6B95-D3(BJ)": 64.4, "PBE0-D3(BJ)": 71.4, "r²SCAN-D4": 82.6}, {"member": "Pt(CH3)2(CO)2 + SiH3N(CH3)2 → Pt(N(CH3)2)(CH3)(CO)2 + SiH3CH3", "note": "Its own record has doubts.", "ωB97M-V": 180.8, "PBE0-D3(BJ)": 175.2, "r²SCAN-D4": 172.4}, {"member": "Pt(CH3)2(cod) + SiH3N(CH3)2 → Pt(N(CH3)2)(CH3)(cod) + SiH3CH3 (cod is 1,5-cyclooctadiene, C8H12)", "ωB97M-V": 146.4, "PW6B95-D3(BJ)": 144.0, "PBE0-D3(BJ)": 144.3, "r²SCAN-D4": 148.6}, {"member": "Pt(CH3)3Cp + SiH3N(CH3)2 → Pt(N(CH3)2)(CH3)2Cp + SiH3CH3 (Cp is cyclopentadienyl, C5H5)", "ωB97M-V": 180.2, "PW6B95-D3(BJ)": 176.5, "PBE0-D3(BJ)": 167.0, "r²SCAN-D4": 164.0}, {"member": "Pt(MeCp)(CH3)3 + SiH3N(CH3)2 → Pt(N(CH3)2)(MeCp)(CH3)2 + SiH3CH3 (MeCp is methylcyclopentadienyl, C6H7)", "ωB97M-V": 178.6, "PW6B95-D3(BJ)": 175.5, "PBE0-D3(BJ)": 166.3, "r²SCAN-D4": 164.1}, {"member": "Ru(CH3)Cp(CO)2 + SiH3N(CH3)2 → Ru(N(CH3)2)Cp(CO)2 + SiH3CH3 (Cp is cyclopentadienyl, C5H5)", "ωB97M-V": 242.0, "PW6B95-D3(BJ)": 237.0, "PBE0-D3(BJ)": 235.6, "r²SCAN-D4": 228.4}, {"member": "Si(CH3)3(N(CH3)2) + SiH3N(CH3)2 → Si(CH3)2(N(CH3)2)2 + SiH3CH3", "ωB97M-V": 198.1, "PW6B95-D3(BJ)": 194.1, "PBE0-D3(BJ)": 200.7, "r²SCAN-D4": 205.2}, {"member": "Si(CH3)4 + SiH3N(CH3)2 → Si(CH3)3(N(CH3)2) + SiH3CH3", "ωB97M-V": 203.9, "PW6B95-D3(BJ)": 202.9, "PBE0-D3(BJ)": 205.9, "r²SCAN-D4": 209.2}, {"member": "SiCl(CH3)3 + SiH3N(CH3)2 → SiCl(CH3)2(N(CH3)2) + SiH3CH3", "ωB97M-V": 167.6, "PW6B95-D3(BJ)": 166.3, "PBE0-D3(BJ)": 166.8, "r²SCAN-D4": 172.9}, {"member": "SiH(CH3)3 + SiH3N(CH3)2 → SiH(CH3)2(N(CH3)2) + SiH3CH3", "ωB97M-V": 182.7, "PW6B95-D3(BJ)": 182.0, "PBE0-D3(BJ)": 181.2, "r²SCAN-D4": 185.4}, {"member": "Sn(CH3)4 + SiH3N(CH3)2 → Sn(N(CH3)2)(CH3)3 + SiH3CH3", "ωB97M-V": 158.7, "PW6B95-D3(BJ)": 158.2, "PBE0-D3(BJ)": 158.2, "r²SCAN-D4": 155.4}, {"member": "Ta(CH3)3Cl2 + SiH3N(CH3)2 → Ta(N(CH3)2)(CH3)2Cl2 + SiH3CH3", "ωB97M-V": 79.9, "PW6B95-D3(BJ)": 66.3, "PBE0-D3(BJ)": 74.2, "r²SCAN-D4": 85.6}, {"member": "Ti(CH3)2Cp2 + SiH3N(CH3)2 → Ti(N(CH3)2)(CH3)Cp2 + SiH3CH3 (Cp is cyclopentadienyl, C5H5)", "ωB97M-V": 160.1, "PW6B95-D3(BJ)": 134.5, "PBE0-D3(BJ)": 154.4, "r²SCAN-D4": 155.4}, {"member": "Ti(CH3)Cl3 + SiH3N(CH3)2 → Ti(N(CH3)2)Cl3 + SiH3CH3", "ωB97M-V": 65.4, "PW6B95-D3(BJ)": 42.3, "PBE0-D3(BJ)": 47.0, "r²SCAN-D4": 51.4}, {"member": "W(CH3)6 + SiH3N(CH3)2 → W(N(CH3)2)(CH3)5 + SiH3CH3", "ωB97M-V": 139.5, "PW6B95-D3(BJ)": 128.6, "PBE0-D3(BJ)": 144.2, "r²SCAN-D4": 150.2}, {"member": "Zn(CH3)2 + SiH3N(CH3)2 → Zn(N(CH3)2)(CH3) + SiH3CH3", "ωB97M-V": 79.6, "PW6B95-D3(BJ)": 75.9, "PBE0-D3(BJ)": 72.8, "r²SCAN-D4": 70.8}], "agreement": {"margin": 4.0, "all methods": {"on_each_member's_sign": {"agree": 19, "disagree": 0, "too_close_to_tell": 3}, "on_each_pair's_order": {"agree": 210, "disagree": 7, "too_close_to_tell": 14}}, "PBE0-D3(BJ) against ωB97M-V": {"on_each_member's_sign": {"agree": 19, "disagree": 0, "too_close_to_tell": 3}, "on_each_pair's_order": {"agree": 213, "disagree": 1, "too_close_to_tell": 17}, "mean_difference": -5.12, "mean_absolute_difference_as_percent_of_the_mean_size": 5.0, "mean_absolute_difference_in_changes_between_members_as_percent_of_their_mean_size": 7.2}, "r²SCAN-D4 against ωB97M-V": {"on_each_member's_sign": {"agree": 19, "disagree": 0, "too_close_to_tell": 3}, "on_each_pair's_order": {"agree": 212, "disagree": 2, "too_close_to_tell": 17}, "mean_difference": -3.31, "mean_absolute_difference_as_percent_of_the_mean_size": 6.0, "mean_absolute_difference_in_changes_between_members_as_percent_of_their_mean_size": 11.1}, "PW6B95-D3(BJ) against ωB97M-V": {"on_each_member's_sign": {"agree": 19, "disagree": 0, "too_close_to_tell": 2}, "on_each_pair's_order": {"agree": 197, "disagree": 3, "too_close_to_tell": 10}, "mean_difference": -5.8, "mean_absolute_difference_as_percent_of_the_mean_size": 5.2, "mean_absolute_difference_in_changes_between_members_as_percent_of_their_mean_size": 9.1}}}]}